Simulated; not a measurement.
{"reaction": "Ru(C2H5)Cp(CO)2 + cyclo[OSiH2OSiH2OSiH2OSiH2] → Ru(OSiH2OSiH2OSiH2OSiH2CH2CH3)Cp(CO)2", "site": "cyclo[OSiH2OSiH2OSiH2OSiH2] stands for a siloxane ring of four Si. The surface is silica.", "what": "Exchange, which opens the ring. It breaks Ru–C and Si–O, and makes Ru–O and Si–C.", "abbreviations": {"Cp": "cyclopentadienyl, C5H5"}, "about": "In area-selective deposition, unwanted growth often starts at a few sites or flaws of the surface that should stay bare. This is one first reaction at such a site, of a precursor, a fragment of one, an inhibitor, a co-reactant or a by-product. The second reactant is a small molecule that stands for one site of a surface, and its other groups only cap the bonds that would go on into the solid. It's free in the gas, so it lacks the solid's stiffness, crowding and neighbouring sites, and a cap that bends round and binds can set a value or a trend. Each molecule is taken as a monomer, though some dimerise, as many of Al's do. The entropies and rates are those of two free molecules, so they don't give a chance of sticking to a surface. The reaction was listed by rule, so the same pair may react faster in another way, and its molecules may never have been made. A complex may be held by a cap, and needn't be the lowest. Formulas show which atoms were joined at the start, and no multiple bonds.", "method": {"program": "PySCF 2.15.1, in Gaussian basis sets with density fitting. Elements beyond Kr have scalar-relativistic core potentials, and lighter ones no relativity.", "search": "The learned potential OrbMol-v2 searched each molecule's shapes, conformers and spins. It sought the path from random guesses with the bonds half made, and by drawing the free molecules together, and followed each saddle down on both sides. Isomers of one complex are taken to interconvert freely.", "structures": "The lowest few forms of each molecule and the lowest path's saddles were relaxed in ωB97X-D3(BJ), in def2-TZVP with def2-SVP on C and H. So were that path's intermediates, and the reactants' complex and the deepest one where the potential binds them by over 34 kJ/mol, in one whole spin. That functional also gave the harmonic vibrations (by finite differences), the dipoles, the Mayer bond orders and the Hirshfeld charges, whose free atoms are spherical, spin-restricted Hartree–Fock ones.", "energies": "Single points on those structures in def2-TZVPD, with no counterpoise correction. ωB97M-V is the main method, and each molecule has the spin that is lowest in it. Open shells are unrestricted, and so is a singlet saddle, pair's complex or molecule with a partly filled d shell, where ωB97X-D3(BJ) finds that lower. Those states were tested for stability only in that functional, from which the others start. The d⁰ molecules of Cr, Ru and Os were tested too, unless a doubt says otherwise, but are taken as open shells only where all four functionals prefer that by 8 kJ/mol or more, since exact exchange favours it. Other singlet molecules are restricted and untested. r²SCAN has no exact exchange, and usually puts barriers too low. Spin–orbit coupling is left out, but for the levels of free O, OH and halogen atoms, which are from separate first-order PBE0 runs in our DFT code.", "thermal_terms": "Ideal gases at 1 bar, of rigid rotors with unscaled harmonic vibrations, each in one conformer. The entropy of modes under about 100 cm⁻¹ is damped by Grimme's formula. All the methods share these terms.", "rates": "Transition-state theory from the free reactants over each saddle, with Eckart's tunnelling. That is in series with their meeting, as hard spheres 5 Å across, and with the products' parting, by detailed balance with such a meeting (or for a single product, with its falling apart at kT/h). They're forward rates, in the limit of high pressure, with any complex in a steady state. An error of 10 kJ/mol changes one eightfold at 300 °C. The shared entropies' error can be tenfold too, and isn't in the spread.", "starts": "The second search also started from saddles that further searches had found on the potential, mostly by starting from the same molecule's at other sites."}, "known_errors": ["Against measurements on small molecules, ωB97M-V missed three of our five marks. Its reaction enthalpies are off by 7 kJ/mol on average (8%) in 27 cases with no transition metal, which passed, and by 20 (24%) in 14 with one, which missed. Its 16 rates of abstraction are off threefold on average, which passed. Its 12 other rates are off twentyfold, and their changes between like cases by 106%, which missed. The worst are its only two of transition metals: Ti(NMe2)4 with NH3 is ten million times too slow, for no known reason, and Fe(CO)4 with H2, which changes spin, 20,000 times too fast. Its 20 activation energies are off by 7 kJ/mol (42%), which missed. In that order CCSD(T), which lacks that Ti case, is off by 6%, 16%, elevenfold, eightfold and 21%. Four more cases have no calculated rate. Nearly all the rates are of silanes and germanes, and none is of Mo, W, Ru, Rh or Ir, nor of an exchange between centres, a silylation, an addition to an oxo or a transfer of O.", "In 47 random cases with a rate, most of them small, a separate search from other random starts gave one over ten times higher in 1 (2%), by 300,000 times, and over ten times lower in 2.", "DFT refines only the potential's lowest saddle for a stage, unless that fails. ", "No site's model was checked against a measurement on a surface. So a small difference between two sites may be chance."], "molecules": {"Ru(C2H5)Cp(CO)2": {"spin": "singlet", "reacting_bonds": ["Ru–C 2.13 Å, order 0.91"], "charges_e": ["Ru +0.33"], "dipole_D": 2.94, "symmetry_number": 1}, "cyclo[OSiH2OSiH2OSiH2OSiH2]": {"spin": "singlet", "reacting_bonds": ["Si–O 1.63 Å, order 1.12"], "charges_e": ["Si +0.50"], "dipole_D": 0.0, "symmetry_number": 4}, "Ru(OSiH2OSiH2OSiH2OSiH2CH2CH3)Cp(CO)2": {"spin": "singlet", "reacting_bonds": ["Ru–O 2.07 Å, order 0.54", "Si–C 1.87 Å, order 1.07"], "charges_e": ["Ru +0.40", "Si +0.39"], "dipole_D": 6.74, "symmetry_number": 1}}, "the_parted_bond_in_the_product": "Ru–C 5.84 Å, order 0.00", "reaction_enthalpy_at_298_K_kJ_mol": {"ωB97M-V": 77.3, "PW6B95-D3(BJ)": 80.5, "PBE0-D3(BJ)": 87.6, "r²SCAN-D4": 92.3, "range": "15.0 kJ/mol, 18% of their mean size", "signs": "agree"}, "of_which_zero_point_kJ_mol": 0.4, "reaction_entropy_at_298_K_J_mol_K": -182.5, "ωB97M-V_reaction_free_energy_at_1_bar_kJ_mol": {"100 °C": 146.4, "200 °C": 165.9, "300 °C": 185.3, "400 °C": 204.7}, "paths": [{"whole_spin": "singlet", "tries": 210, "path": "The lowest that one search found. A lower one may exist.", "another_search": "Those tries were in two searches, and the other's path is 0.4 powers of ten slower at 300 °C in ωB97M-V.", "stages": [{"saddle_between": "the reactants' complex and the product, by descents on the potential, whose saddle is like this one", "imaginary_mode_cm-1": "165i", "enthalpy_over_the_free_reactants_at_298_K_kJ_mol": {"ωB97M-V": 215.6, "PW6B95-D3(BJ)": 210.7, "PBE0-D3(BJ)": 219.5, "r²SCAN-D4": 226.8, "range": "16.1 kJ/mol, 7% of their mean size", "signs": "agree"}, "of_which_zero_point_kJ_mol": -1.0, "entropy_at_298_K_J_mol_K": -223.0, "parting": ["Ru–C 3.04 Å, order 0.12", "Si–O 1.75 Å, order 0.81"], "forming": ["Ru–O 2.68 Å, order 0.14", "Si–C 1.93 Å, order 0.96"], "charge_on_the_first_reactants_atoms_e": 0.55, "structure_Å": "Ru 0.00 0.00 0.00; C 3.02 0.23 0.15; H 2.84 1.27 -0.18; H 2.14 -0.39 -0.14; C 4.25 -0.36 -0.55; H 4.40 -1.41 -0.26; H 4.19 -0.30 -1.65; H 5.15 0.19 -0.24; C -0.15 -2.19 0.15; H 0.60 -2.90 -0.19; C -0.26 -1.67 1.49; H 0.46 -1.84 2.29; C -1.38 -0.81 1.56; H -1.70 -0.27 2.45; C -1.98 -0.77 0.25; H -2.88 -0.22 -0.03; C -1.24 -1.66 -0.60; H -1.47 -1.87 -1.64; C 0.51 0.29 -1.81; O 0.75 0.39 -2.91; C -0.46 1.86 0.22; O -0.79 2.94 0.34; O 0.24 -0.01 4.30; Si 1.01 -1.12 5.23; H 2.00 -0.47 6.12; H -0.05 -1.80 6.01; O 1.72 -2.27 4.30; Si 3.18 -2.33 3.52; H 4.24 -1.87 4.44; H 3.39 -3.76 3.19; O 3.12 -1.51 2.12; Si 3.03 0.20 2.08; H 4.28 1.02 2.24; H 2.83 0.18 3.68; O 1.46 0.96 2.03; Si 0.78 1.32 3.48; H -0.48 2.05 3.14; H 1.60 2.19 4.34"}], "lowest_complexes_found": [{"what": "the reactants' complex", "enthalpy_over_the_free_reactants_at_298_K_kJ_mol": {"ωB97M-V": -26.1, "PW6B95-D3(BJ)": -31.3, "PBE0-D3(BJ)": -26.3, "r²SCAN-D4": -25.2, "range": "6.1 kJ/mol, 22% of their mean size", "signs": "agree"}, "entropy_at_298_K_J_mol_K": -181.3, "parting": ["Ru–C 2.13 Å, order 0.91", "Si–O 1.63 Å, order 1.10"], "forming": ["Ru–O 4.18 Å, order 0.00", "Si–C 4.11 Å, order 0.00"], "charge_on_the_first_reactants_atoms_e": 0.07}]}], "rates": {"°C": [100, 200, 300, 400], "log10_rate_constant_cm3_per_molecule_and_s": {"ωB97M-V": [-48.2, -41.6, -37.3, -34.2], "PW6B95-D3(BJ)": [-47.5, -41.1, -36.8, -33.8], "PBE0-D3(BJ)": [-48.8, -42.0, -37.6, -34.5], "r²SCAN-D4": [-49.8, -42.9, -38.3, -35.0], "range": [2.3, 1.8, 1.5, 1.2]}, "ωB97M-V_log10_chance_per_collision": [-38.6, -32.0, -27.7, -24.6], "ωB97M-V_limited_at_300_°C_by": "a saddle", "ωB97M-V_tunnelling_factor_at_the_highest_saddle": [1.0, 1.0, 1.0, 1.0]}, "run_times": ["search over shapes, conformers and spins, with the learned potential OrbMol-v2, 2 runs (16 to 22 atoms): 26 to 219 s each on 4 vCPUs (AMD EPYC, Intel Xeon).", "ωB97X-D3(BJ) relaxations and vibrations, and single points in four functionals, in PySCF (22 atoms): 4,046 s on 8 vCPUs (AMD EPYC).", "ωB97X-D3(BJ) relaxations and vibrations, and single points in four functionals, in PySCF (16 atoms): 630 s on 16 vCPUs (AMD EPYC).", "search over shapes, conformers and spins, with the learned potential OrbMol-v2 (38 atoms): 459 s on 16 vCPUs (AMD EPYC).", "ωB97X-D3(BJ) relaxations and vibrations, and single points in four functionals, in PySCF (38 atoms): 18,118 s on 32 vCPUs (AMD EPYC).", "search for a reaction's path, with the learned potential OrbMol-v2, 2 runs (38 atoms): 2,485 to 3,393 s each on 16 vCPUs (AMD EPYC, Intel Xeon).", "ωB97X-D3(BJ) saddle search and vibrations, and single points in four functionals, in PySCF, 2 runs (38 atoms): 11,406 to 12,707 s each on 32 vCPUs (AMD EPYC).", "ωB97X-D3(BJ) relaxation of a complex, its vibrations, and single points in four functionals, in PySCF, 2 runs (38 atoms): 16,168 to 17,064 s each on 32 vCPUs (AMD EPYC)."]}